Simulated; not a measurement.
{"material": "amorphous Si₆₄Al₂₈Sr₈ oxide", "family": "silicate, aluminate and oxynitride glasses", "design": {"Al": 28, "Mg": 0, "Sr": 8, "La": 0, "Y": 0, "Sc": 0, "Ta": 0, "Ti": 0, "nitrogen": 0}, "nominal_atomic_percent": {"Si": 23.02, "Al": 10.07, "Sr": 2.88, "O": 64.03}, "method": "One small cell of this glass, which a learned potential quenched from the melt. r²SCAN in the DFT code relaxed the atoms without spin, in a cell whose volume the potential had set, and HSE06 was run on the result. A gap lies between a cell's highest filled and lowest empty levels at Γ, so tail and defect states count. The formation energy is from the elements' crystals and O₂ and N₂ molecules, with no correction. The quench is many orders of magnitude faster than any real melt's, and the glass has no hydrogen or pores, so a deposited film may be denser or lighter. This composition may crystallise or unmix when it is really melted.", "check_against_measurements": "None of these values has been checked against measurements.", "atoms_in_the_cell": {"Al": 8, "O": 51, "Si": 18, "Sr": 3}, "shows_crystalline_order": false, "formation_energy_ev_per_atom": -2.999, "r2scan_gap_ev": 4.159, "hse06_gap_ev": 5.216, "relaxation": {"converged": true, "steps": 7, "energy_change_ev": -0.096, "largest_force_left_ev_per_angstrom": 0.038}, "structure_from_the_learned_potential": {"cubic_cell_side_angstrom": 10.514, "positions_angstrom": {"Al": [[0.386, 8.404, 8.551], [6.266, 2.602, 0.804], [4.559, 4.296, 7.815], [10.005, 7.318, 3.316], [4.719, 4.444, 4.597], [1.253, 7.293, 0.896], [10.043, 4.702, 1.839], [7.139, 6.633, 4.997]], "O": [[6.556, 8.081, 8.908], [9.157, 8.235, 8.354], [2.217, 2.912, 10.279], [4.717, 5.266, 6.285], [2.863, 6.977, 5.655], [7.915, 3.637, 7.712], [6.499, 4.995, 4.316], [1.429, 2.203, 4.638], [8.464, 4.911, 2.516], [1.42, 4.543, 5.82], [0.029, 10.003, 4.892], [4.544, 0.611, 6.008], [0.316, 1.034, 2.594], [2.756, 8.134, 1.382], [3.17, 5.06, 8.49], [7.029, 1.54, 6.461], [5.657, 10.421, 8.127], [0.696, 4.289, 8.649], [2.582, 2.324, 2.173], [7.358, 3.334, 10.208], [7.551, 6.991, 6.697], [7.64, 2.658, 3.666], [2.751, 0.292, 0.386], [1.182, 2.031, 7.067], [1.139, 6.91, 8.055], [8.089, 5.859, 9.104], [4.573, 2.321, 0.417], [5.739, 4.858, 8.953], [0.784, 9.983, 7.81], [4.037, 8.925, 9.659], [1.221, 8.684, 10.135], [3.383, 0.321, 3.772], [5.522, 7.361, 4.98], [10.177, 3.746, 0.427], [4.68, 2.741, 4.5], [10.47, 6.456, 1.757], [10.328, 8.892, 2.548], [6.001, 3.945, 1.991], [9.215, 1.063, 7.412], [8.515, 0.138, 3.509], [0.183, 1.663, 9.405], [0.794, 6.605, 4.242], [3.242, 5.146, 3.928], [7.027, 1.239, 1.535], [4.888, 2.593, 7.682], [6.053, 0.551, 3.915], [9.592, 3.034, 5.85], [0.526, 3.785, 2.912], [8.478, 7.379, 4.19], [1.82, 5.948, 10.425], [4.489, 8.039, 7.294]], "Si": [[3.056, 1.846, 0.701], [8.414, 2.396, 6.832], [0.64, 3.166, 9.844], [5.527, 1.234, 7.135], [7.308, 1.15, 3.099], [4.584, 1.119, 4.408], [4.438, 6.944, 6.077], [2.775, 9.203, 0.157], [7.307, 4.41, 9.035], [1.677, 5.597, 8.812], [0.265, 1.002, 7.939], [5.199, 8.887, 8.516], [7.212, 4.119, 3.071], [10.132, 10.279, 3.358], [7.852, 7.25, 8.279], [0.743, 3.047, 5.84], [2.009, 5.765, 4.842], [1.198, 2.343, 3.037]], "Sr": [[8.4, 9.515, 5.923], [2.314, 9.682, 5.532], [3.977, 4.885, 0.531]]}}, "structure_relaxed_by_dft": {"cubic_cell_side_angstrom": 10.514, "positions_angstrom": {"Al": [[0.376, 8.435, 8.562], [6.255, 2.605, 0.805], [4.542, 4.283, 7.827], [9.999, 7.306, 3.311], [4.732, 4.411, 4.598], [1.235, 7.339, 0.932], [10.043, 4.69, 1.837], [7.143, 6.613, 5.013]], "O": [[6.562, 8.082, 8.939], [9.15, 8.232, 8.357], [2.203, 2.929, 10.287], [4.724, 5.228, 6.291], [2.866, 6.948, 5.703], [7.906, 3.65, 7.722], [6.521, 4.97, 4.33], [1.416, 2.185, 4.629], [8.474, 4.924, 2.542], [1.381, 4.54, 5.795], [0.015, 10.016, 4.861], [4.553, 0.59, 6.0], [0.339, 1.034, 2.576], [2.747, 8.173, 1.409], [3.164, 5.089, 8.496], [7.012, 1.553, 6.485], [5.622, 10.419, 8.151], [0.693, 4.321, 8.678], [2.603, 2.322, 2.178], [7.351, 3.363, 10.223], [7.524, 6.973, 6.724], [7.667, 2.631, 3.607], [2.78, 0.306, 0.373], [1.146, 2.048, 7.051], [1.129, 6.936, 8.076], [8.091, 5.864, 9.129], [4.564, 2.374, 0.395], [5.737, 4.881, 8.934], [0.768, 10.0, 7.794], [4.022, 8.884, 9.666], [1.218, 8.703, 10.145], [3.424, 0.291, 3.751], [5.513, 7.319, 4.973], [10.155, 3.737, 0.422], [4.696, 2.711, 4.494], [10.466, 6.447, 1.761], [10.381, 8.873, 2.541], [6.007, 3.948, 2.005], [9.203, 1.07, 7.422], [8.527, 0.106, 3.43], [0.183, 1.676, 9.399], [0.839, 6.634, 4.224], [3.255, 5.132, 3.951], [6.969, 1.212, 1.51], [4.861, 2.574, 7.708], [6.084, 0.528, 3.927], [9.558, 3.026, 5.838], [0.543, 3.789, 2.911], [8.49, 7.38, 4.22], [1.83, 5.994, 10.444], [4.533, 8.006, 7.306]], "Si": [[3.062, 1.872, 0.695], [8.401, 2.398, 6.847], [0.633, 3.179, 9.851], [5.503, 1.221, 7.146], [7.311, 1.121, 3.061], [4.609, 1.085, 4.399], [4.449, 6.912, 6.098], [2.774, 9.216, 0.17], [7.301, 4.423, 9.044], [1.671, 5.627, 8.84], [0.252, 1.017, 7.934], [5.202, 8.872, 8.534], [7.23, 4.107, 3.075], [10.148, 10.279, 3.315], [7.849, 7.247, 8.293], [0.714, 3.04, 5.811], [2.017, 5.758, 4.843], [1.215, 2.342, 3.028]], "Sr": [[8.399, 9.532, 5.857], [2.308, 9.675, 5.444], [4.018, 4.972, 0.523]]}}, "run_times": ["a learned potential's quench at 7 K/ps in LAMMPS, 4 melts to a run, 4 runs (398 to 400 atoms): 2,669 to 2,791 s each on 4 vCPUs (AMD EPYC, Intel Xeon).", "a learned potential's quench of 6 small cells in LAMMPS (78 atoms): 177 s on 4 vCPUs (AMD EPYC).", "r²SCAN relaxation, 6 runs (78 to 81 atoms): 20 to 40 s each on 16 vCPUs (AMD EPYC).", "r²SCAN single point, 6 runs (78 to 81 atoms): 6 to 11 s each on 16 vCPUs (AMD EPYC, Intel Xeon).", "HSE06 single point, 6 runs (78 to 81 atoms): 12 to 30 s each on 16 vCPUs (AMD EPYC, Intel Xeon)."]}